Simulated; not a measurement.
{"film": "amorphous In–Ga–Zn oxide (In:Ga:Zn = 1:1:2)", "defect": "one added Cl", "series": "Added Cl atoms in amorphous In–Ga–Zn oxide (In:Ga:Zn = 1:1:2), from site to site", "method": "Plane-wave PAW DFT in our DFT code, at the one k-point (¼, ¼, ¼) and at the film's own fixed lattice. r²SCAN found the structures, with the middle of a smooth cutoff at 330 eV in the searches and then at 540 eV. HSE06, DD-PBE0 and HISS are single points at those structures, at 510 eV. DD-PBE0 has 1/ε∞ = 0.28 of exact exchange, by the film's calculated ε∞, and HISS is a double range-separated hybrid. An even number of electrons was relaxed without spin, and then tested for a lower magnetic state in r²SCAN, but not in the hybrids. \"HSE06, relaxed\" is no single point, but has each structure converged again in HSE06. At each charge DFT relaxed starting structures about the site. Where a first round of those gave a form of the wanted sort, with an even number of electrons, a learned potential proposed more. The lowest form of that sort was taken, which needn't be the lowest in the cell. Where hops were searched, it then settled, step by step, into any lower minimum that it reaches with its charge kept, either over less than 0.2 eV or, if that minimum is no hop away, by a way no higher than its lowest hop. The film wasn't annealed about it. Only the ion Cl⁻ was searched, between the film's atoms or in the place of an O that it pushes out. The first starts lay within about 3.5 Å of the chosen O, and were followed wherever they relaxed to. A hop moves the defect by over 1.5 Å, or changes which anions are bonded to each other. It keeps its charge all the way, and in r²SCAN has a barrier back of at least 0.15 eV. Ways on which the charge leaves for a band weren't aimed at, and don't count. A move of under 2.5 Å counts only if the ion both loses a metal and gains one. Changing places with an O was hardly searched. A hop may only cross the void that it's in, and leaving that can take several times as much, so the lowest doesn't show how mobile it is. A hop's barrier is r²SCAN's highest saddle over the start, with no zero-point energy or correction for images. Where it has several, those within 0.1 eV of that one were tested too, and some lower ones, as where its prefactor is large. Its rate adds the waiting time over any of them that lengthens the wait by a quarter or more in some method. An untested one may still be the slowest. A rate is along that one way, and counts no time in any minimum but the start. A hop's end may fall further. A single hop may be undone, so these aren't the activation energies of diffusion. Climbing-image nudged elastic bands (NEBs) ran towards the likeliest neighbouring minima. A saddle was sought at each hump, and any that converged was relaxed down both sides, until saddles, or NEBs with no hump, joined the two ends, or a few rounds had run. The lowest hops found are given, with each sort of end in turn. Rates are from harmonic transition-state theory with quantum modes and no thermal expansion, times Skodje and Truhlar's tunnelling factor for a parabolic barrier. A prefactor is one saddle's rate divided by exp(−barrier/kT), so it includes the zero-point energy, which the barrier leaves out. Every method's rate has r²SCAN's prefactor, in which any other mode within 15 cm⁻¹ of zero counts as 15. The modes are the whole cell's, at the lower cutoff. Structures and charges are r²SCAN's. A way that was still unjoined after a few rounds of NEBs was dropped, unless those put it under every joined hop, in which case more were run. In, Ga and Zn count as bonded to O, F or N within 2.65, 2.35 and 2.5 Å, and to Cl within 0.35 more. Two anions are bonded within 2.1 Å, or 2.3 with Cl. A metal's count of O leaves out an added O₂. Its bond to O is broken or made if it passes that length by 0.15 Å on both sides.", "film's_making": "The film is modelled by 8 cubic, periodic and stoichiometric cells of 162 atoms, with no surface and no hydrogen of their own. A learned potential cooled each from a melt, at 30 K/ps from 1,900 to 700 K, at no pressure. Most compositions were cooled more slowly, but those like this one then tend to crystallise. r²SCAN relaxed the cells to zero pressure, though a cube keeps a shear stress of about 1 GPa, and aged them: it put a vacancy (neutral, and +2) or a proton at each O, or a hydride beside each metal atom, relaxed, undid that and relaxed again, and kept any form that was over 0.04 eV lower with no O–O or metal–metal bond. A wider search can still find lower ones. A sputtered or ALD film isn't made so, and its structure may differ.", "known_errors": "At 14 sites of seven such defects in two compositions, r²SCAN's search was repeated with about twice the starts and paths. Two, of F and Cl in an O's place, found lower starts and hadn't ended. Of the others' 14 lowest barriers, eight stayed within 0.05 eV, and six fell, by 3 to 23%, so a lower hop is often missed. Converged again in cells four times as large, in r²SCAN at the lower cutoff, 13 barriers moved by 0.06 eV (root mean square; 4% of their mean), and one of them by about 20%. Another, which moves 26 atoms, didn't converge there. At the same structures, 94 r²SCAN barriers, none of them O₂'s, differed in VASP by 0.05 eV (root mean square; 4% of their mean), and the oxide ion's by 9%. Against the RPA at the same structures, 131 barriers of F, Cl, N₂ and the oxide ion differed by 8% in r²SCAN, 4% in HSE06, 5% in DD-PBE0 and 14% in HISS (root mean squares, over their mean of 1.3 eV). These defects' prefactors weren't tested, and nor was the harmonic approximation.", "lab_check": "We know of no measured barrier or rate that is surely this defect's, so these values are unchecked.", "cell": {"atoms": "In18 Ga18 Zn36 O90", "side_Å": 12.91, "film's_density_g/cm³": 5.67}, "site": "cell 7, site 108, an O that was chosen at random, apart from its cell's others", "charges": [{"charge": "−1", "start": {"it_is": "a chloride ion", "its_anions": [{"atom": "Cl", "its_metals_(and_how_many_O_each_has)": "Zn at 2.34 Å (3 O), Zn at 2.38 Å (3 O)", "Bader_charge_e": -0.65}]}, "search": "42 relaxations at neighbouring places, 29 NEBs and 19 saddles, some of which may be the same", "hops": [{"hop": "Cl moves to another place", "its_move_Å": 3.47, "its_metals": {"kept": "none", "lost": "Zn2", "gained": "In2Zn"}, "saddles_on_the_way": 1, "film's_change": {"furthest_move": "Cl by 3.47 Å", "move_over_0.5_Å": "1 Cl, 2 O and 1 Zn", "bonds_broken": "1 Ga–O and 3 Zn–O", "bonds_made": "1 Zn–O"}, "saddle": {"its_unstable_mode_moves_most": "Cl", "its_anions": [{"atom": "Cl", "its_metals_(and_how_many_O_each_has)": "Zn at 2.43 Å (4 O), Ga at 2.59 Å (4 O)", "Bader_charge_e": -0.67}], "atoms_within_3.5_Å_of_the_moving_Cl_xyz": "Cl 0.00 0.00 0.00; Zn 1.92 0.01 -1.49; Ga -1.32 -1.26 -1.83; O 0.58 -1.01 -2.47; O -0.36 2.56 1.15; O 3.10 -0.08 0.03; O -0.94 -1.55 2.55; Ga -1.61 1.75 2.13; O -2.85 -0.27 -1.47; O -2.87 0.67 1.45; O -1.59 -2.79 -0.91", "imaginary_wavenumber_cm⁻¹": 66}, "end": {"it_is": "a chloride ion", "its_anions": [{"atom": "Cl", "its_metals_(and_how_many_O_each_has)": "Zn at 2.39 Å (4 O), In at 2.81 Å (5 O), In at 2.99 Å (5 O)", "Bader_charge_e": -0.68}]}, "end_over_the_start_eV": {"r²SCAN": 1.11, "HSE06": 1.12, "DD-PBE0": 1.1, "HISS": 1.02, "HSE06, relaxed": 1.11}, "barrier_eV": {"r²SCAN": 1.54, "HSE06": 1.55, "DD-PBE0": 1.55, "HISS": 1.5, "HSE06, relaxed": 1.55}, "barrier's_range_across_methods": {"eV": 0.05, "percent_of_their_mean": 3}, "zero-point_change_eV": 0.02, "rates": {"100 °C": {"prefactor_THz": 3.6, "log10_of_the_rate_per_second": {"r²SCAN": -8.3, "HSE06": -8.4, "DD-PBE0": -8.4, "HISS": -7.8, "HSE06, relaxed": -8.4}, "range_in_decades": 0.6}, "250 °C": {"prefactor_THz": 4.3, "log10_of_the_rate_per_second": {"r²SCAN": -2.2, "HSE06": -2.3, "DD-PBE0": -2.3, "HISS": -1.9, "HSE06, relaxed": -2.3}, "range_in_decades": 0.5}, "400 °C": {"prefactor_THz": 4.6, "log10_of_the_rate_per_second": {"r²SCAN": 1.1, "HSE06": 1.0, "DD-PBE0": 1.0, "HISS": 1.4, "HSE06, relaxed": 1.1}, "range_in_decades": 0.4}}}, {"hop": "Cl moves to another place", "its_move_Å": 7.76, "its_metals": {"kept": "none", "lost": "Zn2", "gained": "InZn2"}, "saddles_on_the_way": 2, "film's_change": {"furthest_move": "Cl by 7.76 Å", "move_over_0.5_Å": "1 Cl, 3 O and 1 Zn", "bonds_broken": "1 In–O, 1 Ga–O and 3 Zn–O", "bonds_made": "4 Zn–O"}, "saddle": {"its_unstable_mode_moves_most": "Cl", "its_anions": [{"atom": "Cl", "its_metals_(and_how_many_O_each_has)": "Ga at 2.31 Å (4 O), Ga at 2.51 Å (4 O), In at 2.97 Å (6 O)", "Bader_charge_e": -0.69}], "atoms_within_3.5_Å_of_the_moving_Cl_xyz": "Cl 0.00 0.00 0.00; Ga -0.09 1.08 2.04; Ga 1.26 -1.71 -1.34; O -0.33 -1.51 -2.27; O 0.25 2.61 0.97; O 1.33 -2.50 0.37; O -2.55 0.87 -1.05; In -1.40 2.61 -0.20; O -0.03 -0.66 2.93; O -1.93 1.39 1.87; Zn -3.02 0.20 0.74; O 2.48 -0.43 -1.84; Zn -1.87 -0.19 -2.51; O 2.87 0.00 1.59; In 1.77 -1.75 2.29", "imaginary_wavenumber_cm⁻¹": 61}, "end": {"it_is": "a chloride ion", "its_anions": [{"atom": "Cl", "its_metals_(and_how_many_O_each_has)": "Zn at 2.43 Å (4 O), In at 2.63 Å (5 O), Zn at 2.71 Å (4 O)", "Bader_charge_e": -0.67}]}, "end_over_the_start_eV": {"r²SCAN": 1.46, "HSE06": 1.49, "DD-PBE0": 1.48, "HISS": 1.45, "HSE06, relaxed": 1.49}, "barrier_eV": {"r²SCAN": 1.89, "HSE06": 1.91, "DD-PBE0": 1.91, "HISS": 1.92, "HSE06, relaxed": 1.91}, "barrier's_range_across_methods": {"eV": 0.03, "percent_of_their_mean": 1}, "zero-point_change_eV": 0.02, "rates": {"100 °C": {"prefactor_THz": 0.5, "log10_of_the_rate_per_second": {"r²SCAN": -13.9, "HSE06": -14.1, "DD-PBE0": -14.2, "HISS": -14.2, "HSE06, relaxed": -14.1}, "range_in_decades": 0.4}, "250 °C": {"prefactor_THz": 0.54, "log10_of_the_rate_per_second": {"r²SCAN": -6.5, "HSE06": -6.7, "DD-PBE0": -6.7, "HISS": -6.8, "HSE06, relaxed": -6.7}, "range_in_decades": 0.3}, "400 °C": {"prefactor_THz": 0.56, "log10_of_the_rate_per_second": {"r²SCAN": -2.4, "HSE06": -2.6, "DD-PBE0": -2.6, "HISS": -2.6, "HSE06, relaxed": -2.6}, "range_in_decades": 0.2}}}], "barriers_of_the_other_hops_that_were_found,_in_r²SCAN_at_the_lower_cutoff_eV": [2.32, 2.56, 3.02, 3.18], "notes": ["While its hops were searched, it settled 0.85 eV under the first search's lowest form, in r²SCAN, and they start from there."]}], "note_on_the_runs": "A run of rough relaxations has up to four, with the time of all and the steps of the longest.", "run_times": ["rough r²SCAN relaxations of a search, in our DFT code, 12 runs (163 atoms): 223 to 2,451 s each on 4 vCPUs (AMD EPYC, Intel Xeon).", "rough r²SCAN bands, with their saddles and descents, in our DFT code, 29 runs (163 atoms): 134 to 5,150 s each on 4 vCPUs (AMD EPYC, Intel Xeon).", "r²SCAN saddle search and single point, in our DFT code, 2 runs (163 atoms): 228 to 737 s each on 8 vCPUs (AMD EPYC, Intel Xeon).", "single points in HSE06, DD-PBE0, HISS, with the search for lower states, in our DFT code, 4 runs (163 atoms): 704 to 967 s each on 16 vCPUs (AMD EPYC).", "HSE06 saddle search and single point, in our DFT code, 2 runs (163 atoms): 626 to 1,152 s each on 16 vCPUs (AMD EPYC, Intel Xeon).", "r²SCAN relaxation and single point, in our DFT code, 2 runs (163 atoms): 188 to 215 s each on 8 vCPUs (AMD EPYC).", "HSE06 relaxation and single point, in our DFT code, 2 runs (163 atoms): 739 to 1,167 s each on 16 vCPUs (Intel Xeon).", "the whole cell's rough r²SCAN force constants, by finite differences, in our DFT code, 3 runs (163 atoms): 10,631 to 14,146 s each on 4 vCPUs (AMD EPYC)."]}